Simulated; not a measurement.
{"formula": "La2Ni2GaAl", "space_group": "Pm", "property": "Bader charges", "method": {"name": "r²SCAN, with Bader's analysis of the density", "program": "our DFT code", "known_error": "In our tests on over 100 crystals, our DFT code's and VASP's mean charges of an element differed by 0.01 e in the median, and by about 0.3 e at most, in perchlorates, where our DFT code's match a calculation with all the electrons."}, "notes": ["Sites are numbered by element in the order of the structure's list, and are given only where an element's atoms differ by 0.05 e or more.", "A Bader charge is not an oxidation state: in a salt it's usually smaller, and in an alloy it also counts how the atoms share the space.", "Our own script averages the atoms' charges, and gives any maximum of the density on a bond between two like atoms of a non-metal or metalloid to those atoms.", "Electrons between the atoms, as in an electride, count as an atom's unless the density has a maximum there."], "structure": {"cell": {"a": 7.082, "b": 4.1, "c": 12.306, "beta": 89.92}, "sites": [["La", "1a", 0, 0, 0], ["La", "1a", 0.0051, 0, 0.4203], ["La", "1a", 0.1425, 0, 0.7072], ["La", "1a", 0.4987, 0, 0.9164], ["La", "1a", 0.5114, 0, 0.4994], ["La", "1a", 0.6446, 0, 0.2068], ["Ni", "1a", 0.2234, 0, 0.2102], ["Ni", "1a", 0.7223, 0, 0.7101], ["Ni", "1b", 0.2045, 0.5, 0.8795], ["Ni", "1b", 0.2222, 0.5, 0.5378], ["Ni", "1b", 0.704, 0.5, 0.0356], ["Ni", "1b", 0.7137, 0.5, 0.3725], ["Ga", "1b", 0.4961, 0.5, 0.7067], ["Ga", "1b", 0.8341, 0.5, 0.5969], ["Ga", "1b", 0.998, 0.5, 0.2119], ["Al", "1b", 0.3261, 0.5, 0.0983], ["Al", "1b", 0.3322, 0.5, 0.3213], ["Al", "1b", 0.8269, 0.5, 0.8186]], "relaxed_in": "r²SCAN", "starting_structure": "a guess, made by putting other elements into another crystal's structure, and relaxing or resizing it with learned potentials"}, "values": {"mean_charges_e": {"La": 1.23, "Ni": -1.24, "Ga": -0.55, "Al": 0.56}, "charges_of_unlike_sites_e": {"Ni1": -1.75, "Ni2": -1.24, "Ni3": -1.17, "Ni4": -1.06, "Ni5": -1.17, "Ni6": -1.05, "Ga1": -0.52, "Ga2": -0.51, "Ga3": -0.61, "Al1": 0.52, "Al2": 0.54, "Al3": 0.62}, "mean_basin_volumes_Å3": {"La": 21.9, "Ni": 20.1, "Ga": 20.2, "Al": 15.0}}, "ground_state": {"method": "r²SCAN", "program": "our DFT code", "energy_above_hull_meV_per_atom": 47, "magnetic_order": "none"}, "run_times": {"this_property": ["Our DFT code, r²SCAN single point with Bader charges (18 atoms, 240 k-points): 56 s on 16 vCPUs (AMD EPYC)."]}}